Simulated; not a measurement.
{"formula": "AgGaSnTe4", "space_group": "I-4", "property": "Seebeck coefficient against doping and temperature", "of": {"carriers": "electrons"}, "method": {"name": "Boltzmann equation at a constant relaxation time, on HSE06's bands with spin–orbit coupling, as our own script fitted them to its levels and r²SCAN's", "program": "The DFT code and BoltzTraP2 26.3.1", "known_error": "In our tests on 16 doped crystals with gaps under 1 eV in r²SCAN, it missed 66 measured coefficients by 20 μV/K in the median, and nine in ten by under 70."}, "notes": ["BoltzTraP2 interpolated the bands from 155 k-points that symmetry leaves distinct, and misses further points near the edges by about 1 meV.", "Each mass is that of one parabolic band with as many electrons and the same conductivity or Seebeck coefficient. Those are of the electrons alone, and count the undoped crystal's own among them.", "The values without an axis are for grains of all orientations side by side.", "While one sign of carrier conducts, the coefficient depends on how the relaxation time changes with energy, and not on its length. The second set of values has scattering in proportion to the density of states, which in doped crystals missed measurements by more, nearly always falling short, and sometimes had the wrong sign.", "Doping only moves the Fermi level in the static crystal's bands, which is crude at 10²¹ per cm³. Phonon drag and polarons are left out, and whether the crystal can be so doped or so heated isn't calculated.", "The remaining notes are on the crystal's structure and ground state.", "r²SCAN+rVV10 puts Cu's and Ag's filled d levels too high, so such a compound's gap is typically 0.6 to 1.1 eV too narrow, and can close.", "With spin–orbit coupling a gap in r²SCAN+rVV10 is usually too narrow, so it needn't be nearer the real one than the gap without."], "caution": "Some of these results are doubtful; see the notes after them.", "values": {"net_doping_per_cm3": [1e+18, 1e+19, 1e+20, 1e+21], "seebeck_coefficient_microvolt_per_K": {"300 K": [-379, -191, -68, -41], "600 K": [-488, -295, -146, -73], "900 K": [-561, -382, -213, -98]}, "seebeck_coefficient_with_scattering_by_density_of_states_microvolt_per_K": {"300 K": [-324, -141, -17, 19], "600 K": [-412, -218, -53, 15], "900 K": [-457, -276, -98, 5]}, "seebeck_coefficient_by_axis_microvolt_per_K": {"a": {"300 K": [-380, -192, -70, -45], "600 K": [-493, -300, -154, -81], "900 K": [-568, -393, -224, -106]}, "c": {"300 K": [-377, -190, -64, -32], "600 K": [-482, -288, -134, -58], "900 K": [-550, -366, -194, -81]}}, "conductivity_over_relaxation_time_1e18_per_ohm_m_s": {"300 K": [0.065, 0.63, 5.2, 35], "600 K": [0.057, 0.56, 4.9, 32], "900 K": [0.049, 0.47, 4.2, 28]}, "conductivity_over_relaxation_time_by_axis_1e18_per_ohm_m_s": {"a": {"300 K": [0.055, 0.54, 4.5, 35], "600 K": [0.049, 0.48, 4.3, 32], "900 K": [0.044, 0.42, 3.9, 29]}, "c": {"300 K": [0.084, 0.82, 6.6, 34], "600 K": [0.072, 0.71, 6.0, 31], "900 K": [0.058, 0.56, 4.9, 27]}}, "undoped_seebeck_coefficient_microvolt_per_K": {"600 K": 17, "900 K": -7}, "undoped_seebeck_coefficient_with_scattering_by_density_of_states_microvolt_per_K": {"600 K": 170, "900 K": 31}, "undoped_seebeck_coefficient_by_axis_microvolt_per_K": {"a": {"600 K": 148, "900 K": 57}, "c": {"600 K": -244, "900 K": -131}}, "undoped_conductivity_over_relaxation_time_1e18_per_ohm_m_s": {"600 K": 0.00021, "900 K": 0.0095}, "undoped_conductivity_over_relaxation_time_by_axis_1e18_per_ohm_m_s": {"a": {"600 K": 0.00021, "900 K": 0.0094}, "c": {"600 K": 0.00021, "900 K": 0.0097}}, "undoped_carriers_of_each_sign_per_cm3": {"600 K": 1800000000000000.0, "900 K": 1e+17}, "fermi_level_above_the_conduction_band_bottom_eV": {"300 K": [-0.05, 0.02, 0.16, 0.41], "600 K": [-0.16, -0.03, 0.13, 0.39], "900 K": [-0.31, -0.12, 0.08, 0.36]}, "conductivity_mass_in_electron_masses": {"300 K": [0.43, 0.44, 0.54, 0.82], "600 K": [0.49, 0.5, 0.58, 0.89], "900 K": [0.59, 0.6, 0.66, 1.0]}, "seebeck_mass_in_electron_masses": {"300 K": [0.41, 0.41, 0.5, 1.4], "600 K": [0.48, 0.49, 0.63, 1.3], "900 K": [0.64, 0.65, 0.77, 1.2]}, "highest_power_factor_over_relaxation_time_1e10_W_per_m_K2_s": {"300 K": 5.7, "600 K": 18, "900 K": 29}, "doping_at_that_power_factor_per_cm3": {"300 K": 9e+20, "600 K": 6e+20, "900 K": 6e+20}, "seebeck_coefficient_at_that_power_factor_microvolt_per_K": {"300 K": -43, "600 K": -89, "900 K": -122}, "with_a_coefficient_of_at_least_100_microvolt_per_K": {"highest_power_factor_over_relaxation_time_1e10_W_per_m_K2_s": {"300 K": 2.5, "600 K": 17}, "doping_at_that_power_factor_per_cm3": {"300 K": 2e+19, "600 K": 4e+20}, "seebeck_coefficient_at_that_power_factor_microvolt_per_K": {"300 K": -135, "600 K": -100}}, "gap_of_these_bands_eV": 0.96}, "structure": {"cell": {"a": 6.221, "c": 11.883}, "sites": [["Ag", "2a", 0, 0, 0], ["Ga", "2c", 0, 0.5, 0.25], ["Sn", "2b", 0, 0, 0.5], ["Te", "8g", 0.2374, 0.2626, 0.6422]], "relaxed_in": "r²SCAN+rVV10", "starting_structure": "a guess, made by putting other elements into another crystal's structure, and relaxing or resizing it with learned potentials"}, "ground_state": {"method": "r²SCAN+rVV10", "program": "dft", "energy_above_hull_meV_per_atom": 11, "magnetic_order": "none"}, "notes_on_the_results": {"notes": ["The bands are r²SCAN's, corrected by a fit to HSE06's own levels at 39 k-points. Near the edges the fit misses a point that is left out of it by about 4 meV, on average.", "The bands have a gap of 0.96 eV, against a gap of 0.59 eV in r²SCAN with spin–orbit coupling. HSE06 was made self-consistent on a thin k-mesh, which can widen a narrow gap by about 0.05 eV.", "Within 0.3 eV of their bottom, the conduction bands have minima at the zone-boundary point k = (0, 0, 1) (one valley), at the zone-boundary point k = (0.5, 0.5, 0) (2 valleys, in one spin–orbit branch, 0.21 eV higher), at Γ (one valley, 0.23 eV higher) and at the zone-boundary point k = (0.5, 0.5, 0) (2 valleys, in one spin–orbit branch, 0.26 eV higher). Here k is in the reciprocal axes of the conventional cell. Valleys with a barrier of under 15 meV between them count as one. Where the coupling parts the spins, a valley that is named for a point may lie beside it.", "The undoped crystal's own electrons and holes change the coefficient by 10 μV/K or more up to 10¹⁸ per cm³ at 900 K, and the second set's often at heavier doping and lower temperature too. Those values hang on the gap, and on giving electrons and holes the same relaxation time.", "The undoped values hang on the gap, and the coefficient above all on the assumption that electrons and holes have the same relaxation time. At 900 K the two sets disagree even in its sign, so the bands alone don't settle it. At 600 K they hold only for a perfect crystal, since a real one's defects can outnumber so few carriers. At 300 K the gap is too wide for the sums to give them.", "The highest power factor is sought among the dopings of 10¹⁷ to 10²¹ per cm³ that give the coefficient the carriers' own sign, and leave the Fermi level within 0.5 eV of the gap. At 300 and 600 K its coefficient is under 100 μV/K in size, so the carriers' own conduction of heat would leave a poor thermoelectric."]}, "run_times": {"this_property": ["r²SCAN single point, 2 runs (7 atoms): 8 s (36 k-points) and 17 s (200 k-points) on 4 vCPUs (AMD EPYC).", "r²SCAN single point with band energies, 2 runs (7 atoms, 5×5×5 k-mesh): 10 s (bands at 6 k-points) and 30 s (bands at 87 k-points) on 4 vCPUs (AMD EPYC).", "r²SCAN+SOC single point with band energies, 4 runs (7 atoms, 75 k-points): from 18 s (bands at 12 k-points) to 66 s (bands at 106 k-points) on 16 vCPUs (Intel Xeon), summing to 2.3 min.", "r²SCAN+SOC single point with band energies, 2 runs (7 atoms, 75 k-points): 31 s (bands at 3 k-points) and 32 s (bands at 5 k-points) on 4 vCPUs (Intel Xeon).", "Gaussian-process model of a hybrid's correction to the bands, 3 runs: 1 to 2 s each on 4 vCPUs (Intel Xeon), summing to 4 s.", "HSE06+SOC single point with band energies, 2 runs (7 atoms, 16 k-points, light settings): 2.9 min (bands at 15 k-points) and 3.1 min (bands at 19 k-points) on 16 vCPUs (Intel Xeon).", "BoltzTraP2, band interpolation and Boltzmann transport (7 atoms, 10 bands, 155 irreducible k-points): 12 s on 4 vCPUs (Intel Xeon).", "BoltzTraP2, band interpolation and search for valleys (7 atoms, 10 bands, 155 irreducible k-points): 12 s on 4 vCPUs (Intel Xeon).", "Together these used 2.4 vCPU-hours."]}}